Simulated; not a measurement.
{"formula": "Ti3Fe8Sn", "space_group": "R3m", "property": "magnetic ground state among collinear orders", "method": {"name": "r²SCAN", "program": "dft", "known_error": "On metals of V to Ni other than oxides and halides in our tests, it told rightly whether a magnet has a net moment or is an antiferromagnet in 82 of 96, made strong magnets' net moments 14% too large on average, and gave moments to 13 of 22 that have no magnetic order. Its competing phases and elements may have used any of our builds. Put on one zero, their energies agreed within 0.13 meV per atom in nine of ten, but about one magnetic run in fifty ended in another state."}, "notes": ["The moments are spins alone, and a site's is that within a sphere whose radius is about 0.4 of its atom's shortest bond.", "A label such as Ti1 counts that element's sites, in the structure's order.", "The values with spin–orbit coupling rest on a further run, with no atom moved and the spins started along c. All the others leave it out.", "Moments that are too large can reverse the polarisation's sign, as they do in iron.", "In our tests r²SCAN made most magnetic metals' net moments too large, a few by over half. A weak moment can be several times too large, and even a large one may not be real."], "caution": "Some of these results are doubtful; see the notes after them.", "values": {"magnetic_order": "ferrimagnetic", "kind_of_order_is_decided_in_this_method": true, "net_moment_μB_per_formula_unit": 15.36, "magnetisation_T": 1.1, "site_moments_μB": {"Ti1": -1.2, "Ti2": -1.11, "Ti3": -1.03, "Fe1": 2.55, "Fe2": 2.56, "Fe3": 2.56, "Fe4": 2.59}, "spin_polarisation_at_fermi_level_percent": -10, "with_spin_orbit": {"sizes_of_spin_moments_μB": {"Ti": {"from": 1.04, "to": 1.19}, "Fe": 2.56}, "net_spin_moment_μB_per_formula_unit": 15.28}, "without_it_on_the_same_k_points": {"sizes_of_spin_moments_μB": {"Ti": {"from": 1.04, "to": 1.19}, "Fe": 2.57}, "net_spin_moment_μB_per_formula_unit": 15.29}, "list_of_orders": [{"order": "the ground state's order (spins opposed in none of the Fe2–Fe3 pairs at 2.41 Å, none of the Fe2–Fe4 pairs at 2.42 Å, none of the Fe1–Fe3 pairs at 2.45 Å, none of the Fe1–Fe4 pairs at 2.47 Å and all of the Fe4–Ti2 pairs at 2.81 Å)", "energy_meV_per_magnetic_atom": 0}, {"order": "spins opposed in none of the Fe2–Fe3 pairs at 2.41 Å, none of the Fe2–Fe4 pairs at 2.42 Å, none of the Fe1–Fe3 pairs at 2.45 Å, all of the Fe1–Fe4 pairs at 2.47 Å and all of the Fe4–Ti2 pairs at 2.81 Å", "energy_meV_per_magnetic_atom": 63}, {"order": "spins opposed in none of the Fe2–Fe3 pairs at 2.41 Å, none of the Fe2–Fe4 pairs at 2.42 Å, all of the Fe1–Fe3 pairs at 2.45 Å, none of the Fe1–Fe4 pairs at 2.47 Å and all of the Fe4–Ti2 pairs at 2.81 Å (0.2 to 1.1 μB on Ti)", "energy_meV_per_magnetic_atom": 89}, {"order": "spins opposed in all of the Fe2–Fe3 pairs at 2.41 Å, none of the Fe2–Fe4 pairs at 2.42 Å, none of the Fe1–Fe3 pairs at 2.45 Å, none of the Fe1–Fe4 pairs at 2.47 Å and none of the Fe4–Ti2 pairs at 2.81 Å (0.2 to 1.1 μB on Ti)", "energy_meV_per_magnetic_atom": 114}]}, "structure": {"cell": {"a": 4.864, "c": 23.9}, "sites": [["Ti", "3a", 0, 0, 0], ["Ti", "3a", 0, 0, 0.1252], ["Ti", "3a", 0, 0, 0.5], ["Fe", "3a", 0, 0, 0.3123], ["Fe", "3a", 0, 0, 0.8118], ["Fe", "9b", 0.1661, 0.8339, 0.3967], ["Fe", "9b", 0.1676, 0.8324, 0.8939], ["Sn", "3a", 0, 0, 0.6251]], "relaxed_in": "r²SCAN", "starting_structure": "a guess, made by putting other elements into another crystal's structure, and relaxing or resizing it with learned potentials"}, "ground_state": {"method": "r²SCAN", "program": "dft", "energy_above_hull_meV_per_atom": 0}, "notes_on_the_results": {"notes": ["By their coarse meshes of k-points, the list's energies can be several meV off.", "The polarisation is averaged over about 0.1 eV, and is negative since it favours the minority spin.", "This is the lowest state found from 54 collinear starts. The list's distances and energies, per Fe, are from rougher runs with fewer k-points, on the structure relaxed from parallel spins. Some spins of a parallel start turned over by themselves, so there is no relaxed parallel state to compare with. The list leaves out further states, from +109 up."]}}